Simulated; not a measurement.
{"property": "ideal biaxial strength", "host": "TiSi2", "host_structure": "C54", "load": "biaxial tension in (0 1 0)", "series": ["Ideal strengths of C54 TiSi2", "The ideal strength of C54 crystals in biaxial tension in (0 1 0)"], "definition": "The crystal is stretched equally along x and y, in (0 1 0), as in a strained film. It is free along the normal, and its atoms relax. The stress is the mean of xx and yy. The x axis is along [1 0 0]. The ideal strength is the first peak of the true stress against the engineering strain, along a path that keeps the cell's periodicity and the symmetry that the load leaves. It is an upper bound for a crystal with no defects, and real ones usually fail far below it.", "method": "r²SCAN, PBEsol and RPBE each relaxed the crystal and followed its own path, in VASP 6.6.1 (a patched build), in a cell of 6 atoms with 1,000 k-points and Methfessel–Paxton smearing of 0.2 eV. All values are from plane waves to 600 eV and the PAW datasets Ti_sv_GW and Si. Stresses were corrected for the basis's Pulay stress. An optimiser of ours relaxed whatever the load's symmetry leaves free, until what was left should change the stress by about 1% or 0.02 GPa, though a point, even the peak, can be some 6% high where the crystal is about to give way. The highest point was then nudged, within that symmetry, and relaxed again more tightly. A fall of under 2% or 0.12 GPa isn't counted as a peak. The peak is the highest calculated point, so its strain can be off by half a step, and its stress can be about 2% low. The runs had no spin, and at the highest stress a start from parallel moments found no lower state. r²SCAN's path was tested near its highest stress, and further back if it was unstable there. The test took the phonons by finite displacements (Phonopy), at the 6 wavevectors of a supercell of 36 atoms with 108 k-points, and long waves in every direction from the elastic constants under that stress. It misses instabilities at other wavevectors, and any that has healed by that strain. Wavevectors are in the conventional cell's reciprocal vectors. There is no spin–orbit coupling, zero-point motion or temperature.", "known_errors": "Values of this sort haven't been checked against measurements. In a sample of cases, a finer k-mesh with less smearing moved most peaks by under 1%, but several metals' by up to 7%. Where a curve pauses, the mesh can also decide whether that pause counts as the first peak, and so change the value severalfold. Single points in a second code, our DFT code, on the same structures gave most peak stresses within 2%, and all over 1 GPa within 6%. A metal's first slope is less certain than its peak. ", "peak_stress_GPa": {"r2SCAN": 20.6, "PBEsol": 23.6, "RPBE": 19.5}, "agreement": "The methods span 4.1 GPa, or 19% of their mean size.", "strain_at_the_peak_percent": {"r2SCAN": 14.0, "PBEsol": 16.0, "RPBE": 14.0}, "how_the_path_ends": {"r2SCAN, PBEsol and RPBE": "The stress passes through a smooth peak."}, "earlier_instability": "In r²SCAN the path becomes unstable at about 9.8% strain and 19.8 GPa, which is 96% of its highest stress, by a long elastic wave that runs along about (1, 0, 0) in x, y and z and moves the atoms along (1, 0, 0). Beyond that the crystal would leave this path. It may fail there, or turn into a less symmetric form that carries more, which wasn't followed.", "peak_stress_over_modulus_under_this_load_r2SCAN": 0.053, "unstrained_crystal": {"space_group": "Fddd (70)", "conventional_cell_to_which_the_indices_refer": {"r2SCAN": {"a_ang": 8.234, "b_ang": 4.782, "c_ang": 8.514}, "PBEsol": {"a_ang": 8.185, "b_ang": 4.764, "c_ang": 8.499}, "RPBE": {"a_ang": 8.318, "b_ang": 4.834, "c_ang": 8.601}}, "modulus_under_this_load_from_the_elastic_constants_r2SCAN_GPa": 386, "the_same_from_a_parabola_through_the_path's_first_three_points_r2SCAN_GPa": 386, "structure_r2SCAN": {"cell_ang": [[4.117, 4.257, 0.0], [0.0, 4.257, 2.391], [4.117, 0.0, 2.391]], "atoms_ang": ["Ti 0.000 0.000 0.000", "Ti 6.176 6.386 3.586", "Si 2.778 4.257 2.391", "Si 5.456 4.257 2.391", "Si 3.397 2.129 1.195", "Si 0.720 2.129 1.195"]}}, "path_r2SCAN": {"columns": ["strain_percent", "stress_GPa", "energy_meV_per_atom", "volume_change_percent", "strain_along_z_percent", "the_Ti–Si_bond_that_stretches_most_ang"], "rows": ["0.0 | 0.0 | 0.0 | 0.0 | 0.0 | 2.778", "0.8 | 2.96 | 2.1 | 1.4 | -0.2 | 2.804", "2.0 | 6.95 | 12.7 | 3.4 | -0.6 | 2.845", "4.0 | 12.4 | 47.7 | 6.9 | -1.2 | 2.917", "6.0 | 16.5 | 100.3 | 10.4 | -1.8 | 2.998", "8.0 | 19.0 | 165.5 | 13.9 | -2.3 | 3.094", "10.0 | 19.9 | 237.8 | 17.6 | -2.8 | 3.212", "12.0 | 20.4 | 313.5 | 21.4 | -3.2 | 3.318", "14.0 | 20.6 | 391.6 | 25.5 | -3.4 | 3.42", "16.0 | 20.5 | 471.3 | 29.6 | -3.7 | 3.516", "18.0 | 20.2 | 551.4 | 33.8 | -3.9 | 3.606", "20.0 | 19.9 | 631.2 | 38.0 | -4.1 | 3.691"]}, "tests_of_stability_r2SCAN": {"columns": ["strain_percent", "lowest_phonon", "stiffness_of_the_softest_long_wave_GPa"], "rows": ["6.0 | 3.89 THz at q = (1, 0, 0) | 64.0", "8.0 | 3.46 THz at q = (0, 0.667, 0) | 55.1", "10.0 | 2.60 THz at q = (0, 0.667, 0) | -5.9"]}, "path_PBEsol_strain_percent_and_stress_GPa": "0.0 -0.01; 0.8 2.99; 2.0 7.04; 4.0 12.7; 6.0 17.0; 8.0 20.1; 10.0 22.2; 12.0 23.1; 14.0 23.5; 16.0 23.6; 18.0 23.1; 20.0 22.6", "path_RPBE_strain_percent_and_stress_GPa": "0.0 -0.01; 0.8 2.67; 2.0 6.27; 4.0 11.2; 6.0 14.9; 8.0 17.5; 10.0 18.6; 12.0 19.3; 14.0 19.5; 16.0 19.4; 18.0 19.1", "at_the_highest_stress_r2SCAN": {"space_group": "Fddd (70)", "stresses_xx_yy_zz_yz_xz_xy_GPa_tension_positive": [14.8, 26.4, 0.02, 0.0, 0.0, 0.0], "bonds_in_the_cell_with_their_lengths_unstrained_and_here_ang": ["4 Ti–Si: 2.78 to 3.42", "8 Ti–Si: 2.55 to 2.89", "4 Si–Si: 2.79 to 3.15", "4 Si–Si: 2.52 to 2.69", "8 Ti–Si: 2.74 to 2.64", "2 Si–Si: 2.68 to 2.55"], "structure": {"cell_ang": [[4.694, 4.853, 0.0], [0.0, 4.853, 2.309], [4.694, 0.0, 2.309]], "atoms_ang": ["Ti 0.000 0.000 0.000", "Ti 7.040 7.280 3.463", "Si 3.420 4.853 2.309", "Si 5.967 4.853 2.309", "Si 3.620 2.427 1.154", "Si 1.073 2.427 1.154"]}}, "run_times": ["r²SCAN relaxation of the crystal, in VASP (6 atoms): 535 s on 32 vCPUs (AMD EPYC).", "r²SCAN relaxations along the path, in VASP, 2 runs (6 atoms): 461 to 1,364 s each on 32 vCPUs (AMD EPYC).", "r²SCAN single point at the peak, and a trial of moments, in VASP (6 atoms): 552 s on 32 vCPUs (AMD EPYC).", "r²SCAN phonons and stiffness of the unstrained crystal, in VASP (36 atoms): 5,038 s on 32 vCPUs (AMD EPYC).", "r²SCAN phonons and stiffness of the strained crystal, in VASP, 3 runs (36 atoms): 4,831 to 6,208 s each on 32 vCPUs (AMD EPYC, Intel Xeon).", "PBEsol relaxation of the crystal, in VASP (6 atoms): 117 s on 32 vCPUs (AMD EPYC).", "PBEsol relaxations along the path, in VASP (6 atoms): 765 s on 32 vCPUs (Intel Xeon).", "RPBE relaxation of the crystal, in VASP (6 atoms): 116 s on 32 vCPUs (Intel Xeon).", "RPBE relaxations along the path, in VASP (6 atoms): 655 s on 32 vCPUs (AMD EPYC)."]}